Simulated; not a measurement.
{"formula": "Y11Pt4Ga9", "space_group": "Cmmm", "property": "Bader charges", "method": {"name": "r²SCAN, with Bader's analysis of the density", "program": "our DFT code", "known_error": "In our tests on over 100 crystals, our DFT code's and VASP's mean charges of an element differed by 0.01 e in the median, and by about 0.3 e at most, in perchlorates, where our DFT code's match a calculation with all the electrons."}, "notes": ["Sites are numbered by element in the order of the structure's list, and are given only where an element's atoms differ by 0.05 e or more.", "A Bader charge is not an oxidation state: in a salt it's usually smaller, and in an alloy it also counts how the atoms share the space.", "Our own script averages the atoms' charges, and gives any maximum of the density on a bond between two like atoms of a non-metal or metalloid to those atoms.", "Electrons between the atoms, as in an electride, count as an atom's unless the density has a maximum there.", "The values leave out spin–orbit coupling."], "structure": {"cell": {"a": 13.936, "b": 20.983, "c": 3.631}, "sites": [["Y", "2a", 0, 0, 0], ["Y", "4g", 0.3022, 0, 0], ["Y", "4i", 0, 0.1663, 0], ["Y", "4i", 0, 0.3714, 0], ["Y", "8p", 0.2376, 0.1727, 0], ["Pt", "8q", 0.1564, 0.3977, 0.5], ["Ga", "2c", 0.5, 0, 0.5], ["Ga", "8q", 0.1019, 0.2656, 0.5], ["Ga", "8q", 0.1429, 0.071, 0.5]], "relaxed_in": "r²SCAN", "starting_structure": "a guess, made by putting other elements into a known structure and scaling its cell"}, "values": {"mean_charges_e": {"Y": 1.57, "Pt": -1.87, "Ga": -1.08}, "charges_of_unlike_sites_e": {"Y1": 1.48, "Y2": 1.72, "Y3": 1.41, "Y4": 1.72, "Y5": 1.51, "Ga1": -0.57, "Ga2": -1.17, "Ga3": -1.12}, "mean_basin_volumes_Å3": {"Y": 16.4, "Pt": 26.9, "Ga": 27.0}}, "ground_state": {"method": "r²SCAN", "program": "our DFT code", "energy_above_hull_meV_per_atom": 80, "magnetic_order": "none"}, "run_times": {"this_property": ["Our DFT code, r²SCAN single point with Bader charges (24 atoms, 168 k-points): 52 s on 16 vCPUs (Intel Xeon)."]}}